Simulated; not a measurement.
{"series": "Adsorption of the dimethylaminosilanes on amorphous InGaZnO₄ with 6.9 OH per nm²", "what_changes": "the number of amino groups", "about": "These values are gathered from the members' own records, and the series may have further members that aren't given here. A pair of members is compared in the methods that have both. The methods disagree on it if two put it in opposite orders, each by more than any stated margin, and it's otherwise too close to tell if one is within that margin. Signs are counted likewise. A percentage is null where the mean size is within the margin. Agreement between methods doesn't show that they're right.", "quantities": [{"quantity": "adsorption energy, in eV", "methods_and_checks": ["Plane-wave PAW DFT, with one adsorbate in a periodic slab's cell. A learned potential proposed the poses, r²SCAN+rVV10 relaxed the best, and the other functionals took its lowest structure, which they relaxed again on metals and left as it was elsewhere, so another form may be lower in them. Each value is for the lowest structure found in which the adsorbate stays whole, counted from the clean slab and the free adsorbate, and is negative for binding. A member that reacted in every start, or in effect in its lowest structure, is missing. Reactions weren't searched for and no barrier was calculated, so a member with no remark on a lower product may be only metastable too. Members can also differ in their cell, as each one's coverage shows, and unlike surfaces in their slab's thickness and in how fully they're ended."], "members": [{"member": "SiH4", "note": "0.9 per nm²; no bond to the surface; counted from a metastable form of the clean slab; its class is unchecked against measurements", "r²SCAN+rVV10": -0.37, "rev-vdW-DF2": -0.31, "RPBE-D3": -0.33, "HSE06-D3": -0.42, "ωB97M-V": -0.4}, {"member": "SiH3(NMe2)", "note": "0.9 per nm²; Si bonded to the surface's O at 1.72 Å, with 1 Si–N bond much stretched; counted from a metastable form of the clean slab; its class is unchecked against measurements; its own record has a doubt", "r²SCAN+rVV10": -1.33, "rev-vdW-DF2": -1.09, "RPBE-D3": -1.02, "HSE06-D3": -1.29, "ωB97M-V": -1.27}, {"member": "SiH(NMe2)3", "note": "0.9 per nm²; N bonded to the surface's Ga at 2.04 Å, hydrogen-bonded; counted from a metastable form of the clean slab; the search also met a lower product of a reaction, at -2.26 eV in r²SCAN+rVV10; its class is unchecked against measurements", "r²SCAN+rVV10": -1.23, "rev-vdW-DF2": -0.97, "RPBE-D3": -0.98, "HSE06-D3": -1.18, "ωB97M-V": -1.23}], "agreement": {"margin": 0.05, "all methods": {"on_each_member's_sign": {"agree": 3, "disagree": 0}, "on_each_pair's_order": {"agree": 2, "disagree": 0, "too_close_to_tell": 1}}, "rev-vdW-DF2 against r²SCAN+rVV10": {"on_each_member's_sign": {"agree": 3, "disagree": 0}, "on_each_pair's_order": {"agree": 3, "disagree": 0}, "mean_difference": 0.187, "mean_absolute_difference_as_percent_of_the_mean_size": 19.1, "mean_absolute_difference_in_changes_between_members_as_percent_of_their_mean_size": 20.8}, "RPBE-D3 against r²SCAN+rVV10": {"on_each_member's_sign": {"agree": 3, "disagree": 0}, "on_each_pair's_order": {"agree": 2, "disagree": 0, "too_close_to_tell": 1}, "mean_difference": 0.2, "mean_absolute_difference_as_percent_of_the_mean_size": 20.5, "mean_absolute_difference_in_changes_between_members_as_percent_of_their_mean_size": 28.1}, "HSE06-D3 against r²SCAN+rVV10": {"on_each_member's_sign": {"agree": 3, "disagree": 0}, "on_each_pair's_order": {"agree": 3, "disagree": 0}, "mean_difference": 0.0133, "mean_absolute_difference_as_percent_of_the_mean_size": 4.8, "mean_absolute_difference_in_changes_between_members_as_percent_of_their_mean_size": 10.4}, "ωB97M-V against r²SCAN+rVV10": {"on_each_member's_sign": {"agree": 3, "disagree": 0}, "on_each_pair's_order": {"agree": 2, "disagree": 0, "too_close_to_tell": 1}, "mean_difference": 0.01, "mean_absolute_difference_as_percent_of_the_mean_size": 3.1, "mean_absolute_difference_in_changes_between_members_as_percent_of_their_mean_size": 9.4}}}]}